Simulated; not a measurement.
{"material": "P4/mmm TiAl(110) on F-43m ZnSe(100)", "family": "metals on semiconductors and insulators", "design": {"substrate": "ZnSe", "film": "TiAl", "fit": 1}, "method": "One abrupt interface between two stoichiometric slabs in vacuum, at 0 K, with the film strained to the substrate. Indices are on the axes of each space group's standard setting. Each crystal was relaxed beforehand in r²SCAN+rVV10 in VASP. The learned potential PET-MAD ranked its faces and endings, and with D3 chose the arrangement, and but for magnetic metals and some other magnets set the film's thinning and inner displacements and each slab's far face, which DFT holds as they are. r²SCAN+rVV10 in our DFT code (PAW, 480 eV, dipole correction) relaxed up to 6 Å on each side of the interface, and the same atoms of each slab alone, for up to three pairs of endings. The values are those of the pair with the highest work of separation less the cost of its two cuts, which is the potential's less what the bare slabs gain in DFT. Band edges are those of the unstrained bulk crystals in HSE06, plus any spin–orbit shift from r²SCAN in VASP, lined up by the atoms' potentials in each slab's middle, and followed to the interface along any field there.", "check_against_measurements": {"summary": "The barriers were compared with published measurements on 249 pairs, whatever face was measured and with a pair's two barriers related by its measured gap, and were 0.45 eV off for electrons and 0.53 for holes (root mean square), with the largest misses on wide gaps. Their differences between two substrates under one metal beat predicting none, though for electrons only narrowly without the gaps of over 5 eV, but those between two metals on one substrate didn't: they were 0.44 eV off against 0.38, though 70% of those measured at 0.2 eV or more had the right sign. The works were compared with those of 62 pairs, mostly from liquid drops on ceramics or glass and then raised by 28% (the median by which the solid metals' calculated surface energies exceed their liquids' measured surface tensions), and were 0.76 J/m² too high on average, most of all on nitrides, SiC and diamond, and their differences were worse than predicting none (1.04 against 0.54 J/m²). The dipole is unchecked. Where two metals' barriers were calculated to differ by 0.65 eV or more, the measured difference was typically a third of that, so a ranking of metals is the calculation's, and may not hold in real contacts. The 25 electron barriers that were calculated at 0.6 eV or less, with 1.5 eV or more for holes, were 0.5 eV too low on average. About a fifth of the library was added after this comparison: most of its magnets, ordered alloys and semimetals, every crystal of over 24 atoms, and those with Pr, Nd or a noble gas. Eleven electron barriers with those metals, seven of them Cr's, were then 0.77 eV off, or 0.43 without Cr on BN, which was 2.2 eV too low. Three more were stopped unfinished.", "properties": {"electron barrier": {"bar": "missed, with an error in a change of substrate of 0.63 eV, against a bar of 0.40 and 1.31 for predicting no change", "least_change_taken_as_resolved": "0.65 eV"}, "hole barrier": {"bar": "missed, with an error in a change of substrate of 0.80 eV, against a bar of 0.40 and 1.71 for predicting no change", "least_change_taken_as_resolved": "0.8 eV"}}, "failed": {"a barrier's change between two metals on one substrate": "an error of 0.44 eV, against a bar of 0.40 and 0.38 for predicting no change", "work of separation": "an error in a change of 1.04 J/m², against a bar of 0.45 and 0.54 for predicting no change"}}, "known_limit": "Against measurements of liquid metals on crystals with a gap, this method's works of separation did worse than predicting no change. They are those of ideal, clean faces, and can be many times the measured ones, above all on diamond, SiC and nitrides. Our DFT code often warns that a k-mesh, which is shifted off Γ, lacks the crystal's symmetry. For 107 bulk crystals with that warning, the HSE06 gaps were within 0.1 eV of VASP's. Its effect on the slabs is untested.", "warnings": ["Nothing tests how far the two crystals would react in time, or whether this interface could be grown. Other faces, endings or oxygen contents can give very different values."], "caution": "Some of these results are doubtful; see the notes after them.", "substrate": {"formula": "ZnSe", "space_group": "F-43m", "lattice_lengths_A": [5.645, 5.645, 5.645], "face": "(100)", "cells_in_the_ending": 2, "outer_planes_before_relaxing": "Zn, Se₂ at 1.4 Å, Zn₂ at 2.8 Å", "on_the_relaxed_bare_face": "each element's outermost atom lies at a depth of 0.0 Å for Zn and 0.1 Å for Se", "hse06_gap_eV": 2.34, "r2scan_rvv10_gap_without_spin_orbit_coupling_eV": 1.87, "spin_orbit_coupling_included": true, "bare_ionisation_energy_eV": 5.85, "bare_electron_affinity_eV": 3.51}, "film": {"formula": "TiAl", "space_group": "P4/mmm", "lattice_lengths_A": [2.806, 2.806, 4.061], "face": "(110)", "cells_in_the_ending": 1, "outer_planes_before_relaxing": "TiAl, TiAl at 2.0 Å", "on_the_relaxed_bare_face": "each element's outermost atom lies at a depth of 0.0 Å for Al and 0.0 Å for Ti", "note": "The lattice lengths are the unstrained crystal's, and the bare levels the strained film's.", "bare_work_function_eV": 4.23}, "fit": "2 cells of TiAl(110) on 2 of ZnSe(100), with [1-11] along [001], in 31.9 Å² and 52 atoms; the film is strained by +0.6% and −1.7% in the plane and +0.7% along its normal", "values": {"electron_barrier_eV": 0.97, "hole_barrier_eV": 1.37, "work_of_separation_J_per_m2": 1.72, "shortest_distance_across_A": 2.64, "interface_dipole_eV": -0.25}, "standard_errors": {}, "definitions": {"electron_barrier_eV": "The substrate's conduction edge less the Fermi level.", "hole_barrier_eV": "The Fermi level less the substrate's valence edge.", "work_of_separation_J_per_m2": "The energy to part the interface into two relaxed slabs, with the film still strained.", "shortest_distance_across_A": "The shortest distance between an atom of the substrate and one of the film.", "interface_dipole_eV": "How far joining raises the film's levels against the substrate's, from where a common vacuum level puts them."}, "search": ["the learned potential PET-MAD, with D3's dispersion, relaxed 32 placings of 2 pairs of endings, and has a work of separation of 1.82 J/m² for this one", "ZnSe(100) is made neutral by a partly filled outer plane, and ends, before relaxing and in 2 cells of its face, in Zn, Se₂ at 1.4 Å, Zn₂ at 2.8 Å", "TiAl ends, before relaxing and in one cell of its face, in TiAl, TiAl at 2.0 Å", "TiAl's (110) is (100) on the fcc-like axes that are often used for it"], "other_endings": ["in the same DFT with ZnSe ending in Se, Zn₂ at 1.4 Å, Se₂ at 2.8 Å, which ranks 0.15 J/m² behind: electron barrier 1.17 eV, hole barrier 1.18 eV, dipole −1.83 eV and work of separation 1.86 J/m², with a bare ionisation energy of 7.24 eV for ZnSe and Al–Se nearest across (its joined cell's furthest atom, of Zn, moved 0.66 Å)"], "bonding": "shortest distance across 2.64 Å (Ti–Zn, the film's atom first); contacts within 1.17 times their covalent radii and 0.7 Å of both atoms' shortest: Ti–Zn 6.3 per nm² at 2.64 Å, Ti–Se 6.3 per nm² at 2.67 Å, Al–Zn 6.3 per nm² at 2.71 Å", "structure": {"cell_A": [[3.991, 3.991, 0.0], [-3.991, 3.991, 0.0], [0.0, 0.0, 43.2]], "symbols": "Zn Se Se Zn Zn Se Se Zn Zn Se Se Zn Zn Se Se Zn Zn Se Se Zn Zn Se Se Zn Zn Se Se Zn Ti Al Ti Al Ti Al Ti Al Ti Al Ti Al Ti Al Ti Al Ti Al Ti Al Ti Al Ti Al", "substrate_atoms": 28, "positions_from_the_learned_potential_A": [[1.99, 2.0, 6.73], [-0.25, 2.0, 6.85], [0.24, 5.99, 6.84], [3.99, 3.99, 8.31], [-0.0, 3.99, 8.31], [1.99, 3.98, 9.74], [-2.0, 4.0, 9.74], [2.0, 2.0, 11.15], [2.0, 5.99, 11.15], [-0.0, 2.0, 12.56], [-0.0, 5.99, 12.56], [0.0, 0.0, 13.97], [0.0, 3.99, 13.97], [2.0, 3.99, 15.39], [-2.0, 3.99, 15.39], [2.0, 2.0, 16.8], [-2.0, 2.0, 16.8], [0.0, 2.0, 18.21], [0.0, 5.99, 18.21], [-3.99, 3.99, 19.61], [0.01, 3.99, 19.59], [1.98, 3.99, 21.02], [-1.97, 3.99, 21.02], [-1.99, 5.99, 22.42], [-1.99, 1.99, 22.43], [0.01, 1.79, 23.84], [0.0, 6.19, 23.84], [0.02, 3.99, 24.77], [-1.97, 1.99, 36.47], [-3.97, 3.99, 36.47], [0.02, 2.0, 34.49], [-1.97, 3.99, 34.53], [-1.97, 2.0, 32.51], [0.03, 3.99, 32.51], [0.02, 1.99, 30.55], [-1.97, 3.99, 30.53], [-1.97, 2.0, 28.56], [0.02, 3.99, 28.55], [0.02, 2.0, 26.48], [-1.94, 3.99, 26.64], [-1.97, 5.98, 36.47], [0.02, 3.99, 36.47], [0.02, 5.99, 34.49], [2.02, 3.99, 34.53], [-1.97, 5.99, 32.51], [-3.97, 3.99, 32.51], [0.02, 6.0, 30.55], [2.02, 3.99, 30.53], [-1.97, 5.99, 28.56], [-3.97, 3.99, 28.51], [0.02, 5.99, 26.49], [1.98, 3.99, 26.64]], "relaxed_positions_A": [[1.99, 2.0, 6.73], [-0.25, 2.0, 6.85], [0.24, 5.99, 6.84], [3.99, 3.99, 8.31], [-0.0, 3.99, 8.31], [1.99, 3.98, 9.74], [-2.0, 4.0, 9.74], [2.0, 2.0, 11.15], [2.0, 5.99, 11.15], [0.0, 2.0, 12.56], [0.0, 5.99, 12.56], [0.0, 0.0, 13.97], [0.0, 3.99, 13.97], [2.0, 3.99, 15.39], [-2.0, 3.99, 15.39], [2.0, 2.0, 16.8], [-2.0, 2.0, 16.8], [0.0, 2.0, 18.21], [0.0, 5.99, 18.21], [-3.99, 3.99, 19.62], [0.01, 3.99, 19.6], [1.99, 3.99, 21.02], [-1.98, 3.99, 21.02], [-1.99, 5.99, 22.44], [-1.99, 2.0, 22.44], [0.01, 1.79, 23.83], [0.01, 6.19, 23.83], [0.02, 3.99, 24.77], [-1.98, 1.99, 36.5], [-3.97, 3.99, 36.5], [0.02, 1.99, 34.52], [-1.97, 3.99, 34.56], [-1.97, 2.0, 32.54], [0.02, 3.99, 32.54], [0.02, 1.98, 30.57], [-1.97, 3.99, 30.54], [-1.98, 2.0, 28.58], [0.02, 3.99, 28.55], [0.02, 1.99, 26.5], [-1.95, 3.99, 26.64], [-1.98, 5.98, 36.5], [0.02, 3.99, 36.5], [0.02, 5.99, 34.52], [2.02, 3.99, 34.56], [-1.97, 5.99, 32.54], [-3.97, 3.99, 32.54], [0.02, 6.0, 30.57], [2.01, 3.99, 30.54], [-1.98, 5.99, 28.58], [-3.97, 3.99, 28.5], [0.02, 5.99, 26.5], [1.99, 3.99, 26.64]], "largest_force_eV_per_A": 0.026}, "notes_on_the_results": {"warnings": ["ZnSe's bare levels, and so the dipole, are those of its partly filled plane, and may be far from a real surface's. So may the line-up, where the crystals hardly bond.", "Alone, the slab of ZnSe has rearranged, moving an atom of Zn by 1.2 Å. Its bare levels are that slab's, and the work is measured against it."]}, "run_times": ["structure search with the learned potential PET-MAD and D3 (52 atoms): 153 s on 16 vCPUs (AMD EPYC).", "r²SCAN+rVV10 potentials and edges of a bulk crystal in our DFT code (2 atoms): 5 s on 16 vCPUs (Intel Xeon).", "HSE06 band edges of a bulk crystal in our DFT code (2 atoms): 6 s on 16 vCPUs (AMD EPYC).", "r²SCAN+rVV10 relaxation of a slab in our DFT code, 5 runs (24 to 52 atoms): 26 to 99 s each on 16 vCPUs (AMD EPYC, Intel Xeon).", "r²SCAN+rVV10 single point of a slab in our DFT code, 5 runs (24 to 52 atoms): 30 to 193 s each on 16 vCPUs (AMD EPYC, Intel Xeon)."]}